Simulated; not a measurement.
{"formula": "Y2In3Ge3", "space_group": "Pmmm", "property": "orbital make-up of the electronic states", "method": {"name": "r²SCAN, with Löwdin's projections of the states", "program": "our DFT code", "known_error": "In our tests on 61 crystals, our DFT code and VASP agreed within 0.05 eV on a centre and 1 point on a share nine times in ten, but another choice of orbitals often changes a share by 10 to 60% of itself, and typically moves a centre by 0.1 eV, or by 0.3 for an early metal's d and 0.7 for a metal's p."}, "notes": ["Our DFT code projects the states on free atoms' orbitals, made orthogonal by Löwdin's method, and our own script averages over energy, so counts and shares are approximate.", "A shell's centre is the mean energy of the middle 80% of its filled states, over all its element's atoms, and its marks are the means around their 10% and 90% points. Its count includes its share of the bonds, so a formally empty shell has one too.", "Energies are from the Fermi level, and states are counted down to −17 eV. A shell may have gaps between its marks, so its centre is a mean and needn't be a level. Weight in a distant band can pull a mark far out, and the centre too.", "Densities of states are of both spins, and are converged to about 5%, except beside narrow peaks and in dips. Those at the Fermi level are averaged over about 0.1 eV, so beside a steep edge they take in its tail.", "The rest of the states lies in shells that aren't named, such as most elements' outer s, or in no orbital, as between the atoms. Most metals' empty p shells aren't projected on, so their neighbours' counts and shares take in part of that weight.", "The d shell of Y is wide enough to take in part of the neighbours' states, so its weight in the filled states and at the Fermi level can be too high.", "These states are calculated without spin–orbit coupling, which would split In 5p."], "structure": {"cell": {"a": 4.457, "b": 4.71, "c": 8.473}, "sites": [["Y", "2q", 0, 0, 0.2636], ["In", "1e", 0, 0.5, 0], ["In", "2t", 0.5, 0.5, 0.2585], ["Ge", "1b", 0.5, 0, 0], ["Ge", "1d", 0.5, 0, 0.5], ["Ge", "1g", 0, 0.5, 0.5]], "relaxed_in": "r²SCAN", "starting_structure": "a guess, made by putting other elements into a known structure and scaling its cell"}, "values": {"filled_shells": {"Y 4d": {"electrons_per_atom": 2.3, "centre_eV": -2.84, "lower_mark_eV": -7.7, "upper_mark_eV": -0.5}, "In 5s": {"electrons_per_atom": 1.1, "centre_eV": -5.59, "lower_mark_eV": -9.2, "upper_mark_eV": -1.7}, "In 5p": {"electrons_per_atom": 1.9, "centre_eV": -3.69, "lower_mark_eV": -9.3, "upper_mark_eV": -0.7}, "Ge 4s": {"electrons_per_atom": 1.5, "centre_eV": -8.09, "lower_mark_eV": -10.4, "upper_mark_eV": -2.7}, "Ge 4p": {"electrons_per_atom": 2.6, "centre_eV": -2.97, "lower_mark_eV": -6.8, "upper_mark_eV": -0.8}}, "states_at_the_fermi_level_per_eV_per_atom": 0.44, "mean_states_per_eV_per_atom_in_ranges_from_the_fermi_level": {"−1.5 to 0 eV": 0.41, "−0.3 to 0 eV": 0.44, "0 to 0.3 eV": 0.42, "0 to 1.5 eV": 0.44}, "shares_at_the_fermi_level_percent": {"Ge 4p": 31, "Y 4d": 26, "In 5p": 25, "In 5s": 7, "Ge 4s": 7, "the rest": 4}, "states_at_the_fermi_level_per_eV_per_atom_of_its_element": {"Y 4d": 0.46, "In 5s": 0.083, "In 5p": 0.29, "Ge 4s": 0.077, "Ge 4p": 0.37}}, "ground_state": {"method": "r²SCAN", "program": "our DFT code", "energy_above_hull_meV_per_atom": 80, "magnetic_order": "none"}, "notes_on_the_results": {"notes": ["Within 1.5 eV of the Fermi level the density of states, per eV and atom and averaged over about 0.1 eV, is highest (0.52) at the upper end of that range. Within 1.5 eV of the Fermi level it is lowest (0.29) at −0.35 eV."]}, "run_times": {"this_property": ["Our DFT code, r²SCAN single point with density of states (8 atoms, 320 k-points, 1,680-point k-mesh for the density of states): 24 s on 16 vCPUs (AMD EPYC)."]}}